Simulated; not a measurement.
{"material": "Fm-3m CoSi₂(111) on Fm-3m CaF₂(111)", "family": "metals on semiconductors and insulators", "design": {"substrate": "CaF2", "film": "CoSi2", "fit": 1}, "method": "One abrupt interface between two stoichiometric slabs in vacuum, at 0 K, with the film strained to the substrate. Indices are on the axes of each space group's standard setting. Each crystal was relaxed beforehand in r²SCAN+rVV10 in VASP. The learned potential PET-MAD ranked its faces and endings, and with D3 chose the arrangement, and but for magnetic metals and some other magnets set the film's thinning and inner displacements and each slab's far face, which DFT holds as they are. r²SCAN+rVV10 in our DFT code (PAW, 480 eV, dipole correction) relaxed up to 6 Å on each side of the interface, and the same atoms of each slab alone, for up to three pairs of endings. The values are those of the pair with the highest work of separation less the cost of its two cuts, which is the potential's less what the bare slabs gain in DFT. Band edges are those of the unstrained bulk crystals in HSE06, plus any spin–orbit shift from r²SCAN in VASP, lined up by the atoms' potentials in each slab's middle, and followed to the interface along any field there.", "check_against_measurements": {"summary": "The barriers were compared with published measurements on 249 pairs, whatever face was measured and with a pair's two barriers related by its measured gap, and were 0.45 eV off for electrons and 0.53 for holes (root mean square), with the largest misses on wide gaps. Their differences between two substrates under one metal beat predicting none, though for electrons only narrowly without the gaps of over 5 eV, but those between two metals on one substrate didn't: they were 0.44 eV off against 0.38, though 70% of those measured at 0.2 eV or more had the right sign. The works were compared with those of 62 pairs, mostly from liquid drops on ceramics or glass and then raised by 28% (the median by which the solid metals' calculated surface energies exceed their liquids' measured surface tensions), and were 0.76 J/m² too high on average, most of all on nitrides, SiC and diamond, and their differences were worse than predicting none (1.04 against 0.54 J/m²). The dipole is unchecked. Where two metals' barriers were calculated to differ by 0.65 eV or more, the measured difference was typically a third of that, so a ranking of metals is the calculation's, and may not hold in real contacts. The 25 electron barriers that were calculated at 0.6 eV or less, with 1.5 eV or more for holes, were 0.5 eV too low on average. About a fifth of the library was added after this comparison: most of its magnets, ordered alloys and semimetals, every crystal of over 24 atoms, and those with Pr, Nd or a noble gas. Eleven electron barriers with those metals, seven of them Cr's, were then 0.77 eV off, or 0.43 without Cr on BN, which was 2.2 eV too low. Three more were stopped unfinished.", "properties": {"electron barrier": {"bar": "missed, with an error in a change of substrate of 0.63 eV, against a bar of 0.40 and 1.31 for predicting no change", "least_change_taken_as_resolved": "0.65 eV"}, "hole barrier": {"bar": "missed, with an error in a change of substrate of 0.80 eV, against a bar of 0.40 and 1.71 for predicting no change", "least_change_taken_as_resolved": "0.8 eV"}}, "failed": {"a barrier's change between two metals on one substrate": "an error of 0.44 eV, against a bar of 0.40 and 0.38 for predicting no change", "work of separation": "an error in a change of 1.04 J/m², against a bar of 0.45 and 0.54 for predicting no change"}}, "known_limit": "Against measurements of liquid metals on crystals with a gap, this method's works of separation did worse than predicting no change. They are those of ideal, clean faces, and can be many times the measured ones, above all on diamond, SiC and nitrides. Our DFT code often warns that a k-mesh, which is shifted off Γ, lacks the crystal's symmetry. For 107 bulk crystals with that warning, the HSE06 gaps were within 0.1 eV of VASP's. Its effect on the slabs is untested.", "warnings": ["Nothing tests how far the two crystals would react in time, or whether this interface could be grown. Other faces, endings or oxygen contents can give very different values."], "substrate": {"formula": "CaF2", "space_group": "Fm-3m", "lattice_lengths_A": [5.427, 5.427, 5.427], "face": "(111)", "cells_in_the_ending": 1, "outer_planes_before_relaxing": "F, Ca at 0.8 Å, F at 1.6 Å", "on_the_relaxed_bare_face": "each element's outermost atom lies at a depth of 0.0 Å for F and 0.8 Å for Ca", "hse06_gap_eV": 9.49, "r2scan_rvv10_gap_without_spin_orbit_coupling_eV": 7.94, "spin_orbit_coupling_included": false, "bare_ionisation_energy_eV": 9.65, "bare_electron_affinity_eV": 0.16}, "film": {"formula": "CoSi2", "space_group": "Fm-3m", "lattice_lengths_A": [5.308, 5.308, 5.308], "face": "(111)", "cells_in_the_ending": 1, "outer_planes_before_relaxing": "Si, Co at 0.8 Å, Si at 1.5 Å", "on_the_relaxed_bare_face": "each element's outermost atom lies at a depth of 0.0 Å for Si and 0.6 Å for Co", "note": "The lattice lengths are the unstrained crystal's, and the bare levels the strained film's.", "bare_work_function_eV": 5.16}, "fit": "1 cell of CoSi₂(111) on 1 of CaF₂(111), with [1-10] along [10-1], in 12.8 Å² and 30 atoms; the film is strained by +2.2% and +2.2% in the plane and −1.3% along its normal", "values": {"electron_barrier_eV": 3.08, "hole_barrier_eV": 6.42, "work_of_separation_J_per_m2": 0.49, "shortest_distance_across_A": 2.07, "interface_dipole_eV": 1.92}, "standard_errors": {}, "definitions": {"electron_barrier_eV": "The substrate's conduction edge less the Fermi level.", "hole_barrier_eV": "The Fermi level less the substrate's valence edge.", "work_of_separation_J_per_m2": "The energy to part the interface into two relaxed slabs, with the film still strained.", "shortest_distance_across_A": "The shortest distance between an atom of the substrate and one of the film.", "interface_dipole_eV": "How far joining raises the film's levels against the substrate's, from where a common vacuum level puts them."}, "search": ["the learned potential PET-MAD, with D3's dispersion, relaxed 32 placings, and has a work of separation of 0.81 J/m² for this one", "CaF₂ ends, before relaxing and in one cell of its face, in F, Ca at 0.8 Å, F at 1.6 Å", "CoSi₂ ends, before relaxing and in one cell of its face, in Si, Co at 0.8 Å, Si at 1.5 Å"], "other_endings": [], "bonding": "shortest distance across 2.07 Å (Si–F, the film's atom first); contacts within 1.17 times their covalent radii and 0.7 Å of both atoms' shortest: Co–Ca 7.8 per nm² at 3.37 Å", "structure": {"cell_A": [[3.837, 0.0, 0.0], [-1.919, 3.323, 0.0], [0.0, 0.0, 43.2]], "symbols": "F Ca F F Ca F F Ca F F Ca F F Ca F F Ca F Si Co Si Si Co Si Si Co Si Si Co Si", "substrate_atoms": 18, "positions_from_the_learned_potential_A": [[0.0, 0.0, 6.89], [1.92, 1.11, 7.7], [0.0, 2.22, 8.49], [1.92, 1.11, 10.03], [-0.0, 2.21, 10.82], [1.92, 3.32, 11.6], [0.0, 2.22, 13.18], [0.0, 0.0, 13.96], [1.92, 1.11, 14.74], [0.0, 0.0, 16.31], [1.92, 1.11, 17.09], [0.0, 2.22, 17.88], [1.92, 1.11, 19.49], [-0.0, 2.22, 20.19], [-0.0, 0.0, 21.06], [-0.0, 2.22, 22.64], [-0.0, 0.0, 23.35], [1.92, 1.11, 24.12], [0.01, 2.21, 36.31], [-1.91, 3.32, 35.72], [1.93, 1.1, 35.0], [0.01, 0.0, 33.43], [1.92, 1.11, 32.7], [0.01, 2.21, 31.98], [1.92, 1.11, 30.4], [0.0, 2.21, 29.69], [0.0, 0.0, 28.98], [0.0, 2.22, 27.39], [3.84, 0.0, 26.7], [1.92, 1.11, 26.11]], "relaxed_positions_A": [[0.0, 0.0, 6.89], [1.92, 1.11, 7.7], [0.0, 2.22, 8.49], [1.92, 1.11, 10.03], [-0.0, 2.21, 10.82], [1.92, 3.32, 11.6], [0.0, 2.22, 13.18], [0.0, 0.0, 13.96], [1.92, 1.11, 14.74], [0.0, 0.0, 16.31], [1.92, 1.11, 17.09], [0.0, 2.22, 17.88], [1.92, 1.11, 19.44], [0.0, 2.22, 20.22], [0.0, -0.0, 21.01], [0.0, 2.21, 22.57], [0.0, -0.0, 23.36], [1.92, 1.11, 24.02], [-0.0, 2.22, 36.35], [-1.92, 3.32, 35.76], [1.92, 1.11, 35.04], [-0.0, 0.0, 33.47], [1.91, 1.11, 32.74], [-0.0, 2.22, 32.02], [1.91, 1.12, 30.42], [-0.01, 2.22, 29.74], [-0.0, 0.0, 29.0], [-0.0, 2.22, 27.42], [3.84, 0.0, 26.73], [1.92, 1.11, 26.1]], "largest_force_eV_per_A": 0.06}, "run_times": ["structure search with the learned potential PET-MAD and D3 (30 atoms): 67 s on 16 vCPUs (Intel Xeon).", "r²SCAN+rVV10 potentials and edges of a bulk crystal in our DFT code (3 atoms): 9 s on 16 vCPUs (Intel Xeon).", "HSE06 band edges of a bulk crystal in our DFT code (3 atoms): 5 s on 16 vCPUs (Intel Xeon).", "r²SCAN+rVV10 relaxation of a slab in our DFT code, 3 runs (12 to 30 atoms): 19 to 118 s each on 16 vCPUs (AMD EPYC, Intel Xeon).", "r²SCAN+rVV10 single point of a slab in our DFT code, 3 runs (12 to 30 atoms): 8 to 56 s each on 16 vCPUs (AMD EPYC, Intel Xeon)."]}